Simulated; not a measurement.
{"series": "Selective deposition: each precursor on a layer of tBuCOOH [pivalic acid] on methylated amorphous SiO₂ (a model of SiOCH), with 2.8 Si–CH₃ and 1.4 OH per nm²", "what_changes": "the precursor", "about": "These values are gathered from the members' own records, and the series may have further members that aren't given here. A pair of members is compared in the methods that have both. The methods disagree on it if two put it in opposite orders, each by more than any stated margin, and it's otherwise too close to tell if one is within that margin. Signs are counted likewise. A percentage is null where the mean size is within the margin. Agreement between methods doesn't show that they're right.", "quantities": [{"quantity": "the whole precursor's adsorption energy on the full layer, in eV", "methods_and_checks": ["Plane-wave PAW DFT on slabs in the DFT code. Learned potentials proposed the structures, r²SCAN+rVV10 converged them, and any other method is a single point on those. Energies have no zero-point terms. Each member has the fastest of its searched reactions, by transition-state theory at 250 °C and 10 Pa, so the sort can change along the series. A product can fall back until its by-product leaves, or until a further step uses it up, which is assumed to take a second. An H atom that splits off an arriving molecule on a metal is assumed not to return. The layer is one packing in a small periodic cell, on an ideal slab, and a missing molecule repeats in every cell. A real layer has a range of gaps, and boundaries and dirt, and can spread aside to make room. A co-reactant can also change it, as by hydrolysing a silane's remaining ligands. So these numbers don't say whether a real film grows. No barrier in a layer has been checked against a measurement. Forty cases on layers were searched again, from another seed and with twice the effort. In r²SCAN+rVV10, 76 bound states moved by 0.06 eV on average (5% of the binding), and three were lower by 0.2 to 0.9 eV. 126 reactions' tops moved by 0.15 eV (13% of their mean distance from the gas's level): 12 were lower by 0.2 to 1.3 eV, and 14 higher by 0.2 to 1.0. So the fastest rate at 250 °C moved over a hundredfold on 17 of 75 faces. Both searches share their potentials and their rules for sites, and can miss the same path. These are calculated steps on ideal slabs, and no forecast of whether or where a film grows, even where the methods agree. A rule that we built on such steps called 22 of 50 published cases of selective deposition rightly (44%), where always saying “no selectivity” gets 25."], "members": [{"member": "Ru(EtCp)₂ [bis(ethylcyclopentadienyl)ruthenium]", "r²SCAN+rVV10": -0.74, "rev-vdW-DF2": -0.69, "optB88-vdW": -0.99, "HSE06-D3(BJ)": -0.84, "ωB97M-V": -0.85}, {"member": "Ru(tmm)(CO)₃ [tricarbonyl(trimethylenemethane)ruthenium]", "r²SCAN+rVV10": -0.55, "rev-vdW-DF2": -0.5, "optB88-vdW": -0.76, "HSE06-D3(BJ)": -0.63, "ωB97M-V": -0.59}, {"member": "RuO₄ [ruthenium tetroxide]", "r²SCAN+rVV10": -0.61, "rev-vdW-DF2": -0.46, "optB88-vdW": -0.71, "HSE06-D3(BJ)": -0.68, "ωB97M-V": -0.6}], "agreement": {"margin": 0.1, "all methods": {"on_each_member's_sign": {"agree": 3, "disagree": 0}, "on_each_pair's_order": {"agree": 2, "disagree": 0, "too_close_to_tell": 1}}, "rev-vdW-DF2 against r²SCAN+rVV10": {"on_each_member's_sign": {"agree": 3, "disagree": 0}, "on_each_pair's_order": {"agree": 2, "disagree": 0, "too_close_to_tell": 1}, "mean_difference": 0.0833, "mean_absolute_difference_as_percent_of_the_mean_size": 13.2, "mean_absolute_difference_in_changes_between_members_as_percent_of_their_mean_size": 52.6}, "optB88-vdW against r²SCAN+rVV10": {"on_each_member's_sign": {"agree": 3, "disagree": 0}, "on_each_pair's_order": {"agree": 2, "disagree": 0, "too_close_to_tell": 1}, "mean_difference": -0.187, "mean_absolute_difference_as_percent_of_the_mean_size": 29.5, "mean_absolute_difference_in_changes_between_members_as_percent_of_their_mean_size": 78.9}, "HSE06-D3(BJ) against r²SCAN+rVV10": {"on_each_member's_sign": {"agree": 3, "disagree": 0}, "on_each_pair's_order": {"agree": 2, "disagree": 0, "too_close_to_tell": 1}, "mean_difference": -0.0833, "mean_absolute_difference_as_percent_of_the_mean_size": 13.2, "mean_absolute_difference_in_changes_between_members_as_percent_of_their_mean_size": 15.8}, "ωB97M-V against r²SCAN+rVV10": {"on_each_member's_sign": {"agree": 3, "disagree": 0}, "on_each_pair's_order": {"agree": 2, "disagree": 0, "too_close_to_tell": 1}, "mean_difference": -0.0467, "mean_absolute_difference_as_percent_of_the_mean_size": 8.4, "mean_absolute_difference_in_changes_between_members_as_percent_of_their_mean_size": 63.2}}}, {"quantity": "the energy of the fastest reaction's top on the full layer, from the reactants, in eV", "methods_and_checks": ["Plane-wave PAW DFT on slabs in the DFT code. Learned potentials proposed the structures, r²SCAN+rVV10 converged them, and any other method is a single point on those. Energies have no zero-point terms. Each member has the fastest of its searched reactions, by transition-state theory at 250 °C and 10 Pa, so the sort can change along the series. A product can fall back until its by-product leaves, or until a further step uses it up, which is assumed to take a second. An H atom that splits off an arriving molecule on a metal is assumed not to return. The layer is one packing in a small periodic cell, on an ideal slab, and a missing molecule repeats in every cell. A real layer has a range of gaps, and boundaries and dirt, and can spread aside to make room. A co-reactant can also change it, as by hydrolysing a silane's remaining ligands. So these numbers don't say whether a real film grows. No barrier in a layer has been checked against a measurement. Forty cases on layers were searched again, from another seed and with twice the effort. In r²SCAN+rVV10, 76 bound states moved by 0.06 eV on average (5% of the binding), and three were lower by 0.2 to 0.9 eV. 126 reactions' tops moved by 0.15 eV (13% of their mean distance from the gas's level): 12 were lower by 0.2 to 1.3 eV, and 14 higher by 0.2 to 1.0. So the fastest rate at 250 °C moved over a hundredfold on 17 of 75 faces. Both searches share their potentials and their rules for sites, and can miss the same path. These are calculated steps on ideal slabs, and no forecast of whether or where a film grows, even where the methods agree. A rule that we built on such steps called 22 of 50 published cases of selective deposition rightly (44%), where always saying “no selectivity” gets 25."], "members": [{"member": "Ru(EtCp)₂ [bis(ethylcyclopentadienyl)ruthenium]", "note": "O–H* + Ru(EtCp)₂ → O–Ru(EtCp)* + EtCpH.", "r²SCAN+rVV10": 1.8, "rev-vdW-DF2": 1.8, "optB88-vdW": 1.35, "HSE06-D3(BJ)": 1.92, "ωB97M-V": 2.01}, {"member": "Ru(tmm)(CO)₃ [tricarbonyl(trimethylenemethane)ruthenium]", "note": "O–H* + Ru(tmm)(CO)₃ → O–Ru(CO)₃(tmm·H)*.", "r²SCAN+rVV10": 0.94, "rev-vdW-DF2": 0.95, "optB88-vdW": 0.65, "HSE06-D3(BJ)": 0.95, "ωB97M-V": 1.07}, {"member": "RuO₄ [ruthenium tetroxide]", "note": "[C₅H₈O₂]H* + RuO₄ → [C₅H₈O₂]ORuO₂(OH)*, where the inhibitor's group is in square brackets.", "r²SCAN+rVV10": 0.63, "rev-vdW-DF2": 0.79, "optB88-vdW": 0.56, "HSE06-D3(BJ)": 0.51, "ωB97M-V": 0.59}], "agreement": {"margin": 0.1, "all methods": {"on_each_member's_sign": {"agree": 3, "disagree": 0}, "on_each_pair's_order": {"agree": 2, "disagree": 0, "too_close_to_tell": 1}}, "rev-vdW-DF2 against r²SCAN+rVV10": {"on_each_member's_sign": {"agree": 3, "disagree": 0}, "on_each_pair's_order": {"agree": 3, "disagree": 0}, "mean_difference": 0.0567, "mean_absolute_difference_as_percent_of_the_mean_size": 5.0, "mean_absolute_difference_in_changes_between_members_as_percent_of_their_mean_size": 13.7}, "optB88-vdW against r²SCAN+rVV10": {"on_each_member's_sign": {"agree": 3, "disagree": 0}, "on_each_pair's_order": {"agree": 2, "disagree": 0, "too_close_to_tell": 1}, "mean_difference": -0.27, "mean_absolute_difference_as_percent_of_the_mean_size": 24.0, "mean_absolute_difference_in_changes_between_members_as_percent_of_their_mean_size": 32.5}, "HSE06-D3(BJ) against r²SCAN+rVV10": {"on_each_member's_sign": {"agree": 3, "disagree": 0}, "on_each_pair's_order": {"agree": 3, "disagree": 0}, "mean_difference": 0.00333, "mean_absolute_difference_as_percent_of_the_mean_size": 7.4, "mean_absolute_difference_in_changes_between_members_as_percent_of_their_mean_size": 20.5}, "ωB97M-V against r²SCAN+rVV10": {"on_each_member's_sign": {"agree": 3, "disagree": 0}, "on_each_pair's_order": {"agree": 3, "disagree": 0}, "mean_difference": 0.1, "mean_absolute_difference_as_percent_of_the_mean_size": 11.3, "mean_absolute_difference_in_changes_between_members_as_percent_of_their_mean_size": 21.4}}}]}